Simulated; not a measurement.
{"material": "C2/c Y₂MoO₆(010) on R-3c Ga₂O₃(01-12)", "family": "junctions of semiconductors and insulators", "design": {"substrate": "Ga2O3 R-3c", "film": "Y2MoO6", "fit": 1}, "method": "One abrupt interface between two stoichiometric slabs in vacuum, at 0 K, with the film strained to the substrate. Indices are on the axes of each space group's standard setting. Each crystal was relaxed beforehand in r²SCAN+rVV10 in VASP. The learned potential PET-MAD ranked its faces and endings, and with D3 chose the arrangement, and but for magnetic metals and some other magnets set the film's thinning and inner displacements and each slab's far face, which DFT holds as they are. r²SCAN+rVV10 in our DFT code (PAW, 480 eV, dipole correction) relaxed up to 6 Å on each side of the interface, and the same atoms of each slab alone, for up to three pairs of endings. The values are those of the pair with the highest work of separation less the cost of its two cuts, which is the potential's less what the bare slabs gain in DFT. Band edges are those of the unstrained bulk crystals in HSE06, plus any spin–orbit shift from r²SCAN in VASP, lined up by the atoms' potentials in each slab's middle, and followed to the interface along any field there.", "check_against_measurements": {"summary": "The valence offsets were compared with published measurements on 103 pairs, whatever face was measured, and the conduction offsets on 40, many of them derived from measured gaps. They were 0.91 and 0.93 eV off (root mean square). Half of the valence offsets were within 0.38 eV, but 19 missed by over 1 eV, and the worst by 3.9 eV. Sorted afterwards, those with a face that is said to be made neutral by a partly filled plane, or with a warning of a field, did no better than predicting no change, and those with a gap of over 6 eV were about 1.2 eV off. The work and the dipole are unchecked. About a fifth of the library was added after this comparison: most of its magnets, ordered alloys and semimetals, every crystal of over 24 atoms, and those with Pr, Nd or a noble gas.", "properties": {"valence offset": {"bar": "missed, with a mean error in a change of 0.92 eV, against a bar of 0.35 and 1.76 for predicting no change", "least_change_taken_as_resolved": "0.95 eV"}, "conduction offset": {"bar": "missed, with a mean error in a change of 0.70 eV, against a bar of 0.35 and 1.42 for predicting no change", "least_change_taken_as_resolved": "0.95 eV"}}}, "known_limit": "Our DFT code often warns that a k-mesh, which is shifted off Γ, lacks the crystal's symmetry. For 107 bulk crystals with that warning, the HSE06 gaps were within 0.1 eV of VASP's. Its effect on the slabs is untested.", "warnings": ["Only those faces of Y₂MoO₆ that have small cells were tried, so it may have one of lower energy.", "Nothing tests how far the two crystals would react in time, or whether this interface could be grown. Other faces, endings or oxygen contents can give very different values."], "caution": "Some of these results are doubtful; see the notes after them.", "substrate": {"formula": "Ga2O3", "space_group": "R-3c", "lattice_lengths_A": [4.985, 4.985, 13.421], "face": "(01-12)", "cells_in_the_ending": 1, "outer_planes_before_relaxing": "O₂, Ga₂ at 0.3 Å, O₂ at 1.1 Å, Ga₂ at 1.9 Å", "on_the_relaxed_bare_face": "each element's outermost atom lies at a depth of 0.0 Å for O and 0.4 Å for Ga", "hse06_gap_eV": 4.63, "r2scan_rvv10_gap_without_spin_orbit_coupling_eV": 3.53, "spin_orbit_coupling_included": true, "bare_ionisation_energy_eV": 8.14, "bare_electron_affinity_eV": 3.51}, "film": {"formula": "Y2MoO6", "space_group": "C2/c", "lattice_lengths_A": [16.307, 10.98, 5.335], "face": "(010)", "cells_in_the_ending": 1, "outer_planes_before_relaxing": "O₄, O₂ at 0.4 Å, Y₃ at 1.0 Å, YMo₂ at 1.3 Å", "on_the_relaxed_bare_face": "each element's outermost atom lies at a depth of 0.0 Å for O, 0.9 Å for Y and 1.2 Å for Mo", "note": "The lattice lengths are the unstrained crystal's, and the bare levels the strained film's.", "hse06_gap_eV": 3.33, "r2scan_rvv10_gap_without_spin_orbit_coupling_eV": 2.3, "spin_orbit_coupling_included": true, "bare_ionisation_energy_eV": 7.85, "bare_electron_affinity_eV": 4.52}, "fit": "1 cell of Y₂MoO₆(010) on 3 of Ga₂O₃(01-12), with [001] along [01-1-1], in 79.6 Å² and 294 atoms; the film is strained by −0.1% and −3.6% in the plane and +1.5% along its normal", "values": {"valence_offset_eV": 0.71, "conduction_offset_eV": -0.59, "work_of_separation_J_per_m2": 2.16, "shortest_distance_across_A": 1.83, "interface_dipole_eV": 0.41, "alignment": "straddling (type I), with the lower conduction edge in Y₂MoO₆ and the higher valence edge in Y₂MoO₆"}, "standard_errors": {}, "definitions": {"valence_offset_eV": "The film's valence edge less the substrate's.", "conduction_offset_eV": "The film's conduction edge less the substrate's.", "work_of_separation_J_per_m2": "The energy to part the interface into two relaxed slabs, with the film still strained.", "shortest_distance_across_A": "The shortest distance between an atom of the substrate and one of the film.", "interface_dipole_eV": "How far joining raises the film's levels against the substrate's, from where a common vacuum level puts them."}, "search": ["the learned potential PET-MAD, with D3's dispersion, relaxed 30 placings of 2 pairs of endings, and has a work of separation of 2.10 J/m² for this one", "Ga₂O₃ ends, before relaxing and in one cell of its face, in O₂, Ga₂ at 0.3 Å, O₂ at 1.1 Å, Ga₂ at 1.9 Å", "Y₂MoO₆ ends, before relaxing and in one cell of its face, in O₄, O₂ at 0.4 Å, Y₃ at 1.0 Å, YMo₂ at 1.3 Å"], "other_endings": ["in the same DFT with Y₂MoO₆ ending in O, O₃ at 0.5 Å, O₂ at 0.8 Å, Y₃ at 1.4 Å (the cut goes through a plane of O₄, and leaves it partly filled, with O), which ranks 0.09 J/m² behind: valence offset +0.70 eV, conduction offset −0.60 eV, dipole +0.40 eV and work of separation 2.16 J/m², with a bare ionisation energy of 7.84 eV for Y₂MoO₆ and O–Ga nearest across (its joined cell's furthest atom, of O, moved 2.41 Å; less sure, for a rearranged joined cell and a rearranged bare slab)"], "bonding": "shortest distance across 1.83 Å (O–Ga, the film's atom first); contacts within 1.17 times their covalent radii and 0.7 Å of both atoms' shortest: O–Ga 7.5 per nm² at 1.83–1.97 Å, Mo–O 1.3 per nm² at 1.98 Å, Y–O 5.0 per nm² at 2.24–2.31 Å", "structure": {"cell_A": [[0.0, 5.32, 0.0], [-14.956, 0.0, 0.0], [0.0, 0.0, 53.76]], "symbols": "O O Ga Ga O O Ga Ga O O O O Ga Ga O O Ga Ga O O O O Ga Ga O O Ga Ga O O O O Ga Ga O O Ga Ga O O O O Ga Ga O O Ga Ga O O O O Ga Ga O O Ga Ga O O O O Ga Ga O O Ga Ga O O O O Ga Ga O O Ga Ga O O O O Ga Ga O O Ga Ga O O O O Ga Ga O O Ga Ga O O O O Ga Ga O O Ga Ga O O O O Ga Ga O O Ga Ga O O O O Ga Ga O O Ga Ga O O O O Ga Ga O O Ga Ga O O O O Ga Ga O O Ga Ga O O O O O O O O Y Y Y Y Mo Mo O O O O O O O O O O O O Mo Mo Y Y Y Y O O O O O O O O O O O O Y Y Y Y Mo Mo O O O O O O O O O O O O Mo Mo Y Y Y Y O O O O O O O O O O O O Y Y Y Y Mo Mo O O O O O O O O O O O O Mo Mo Y Y Y Y O O O O O O O O O O O O Y Y Y Y Mo Mo O O O O O O O O O O O O Mo Mo Y Y Y Y O O O O O O", "substrate_atoms": 150, "positions_from_the_learned_potential_A": [[-9.24, 3.52, 7.13], [-8.21, 0.87, 7.13], [-7.65, 2.64, 7.56], [-4.81, 5.3, 7.56], [-5.94, 1.43, 8.12], [-6.52, 4.09, 8.12], [-5.03, 2.93, 8.93], [-7.43, 0.27, 8.93], [-8.26, 2.19, 9.36], [-9.19, 4.85, 9.36], [-6.71, 0.43, 10.72], [-5.75, 3.09, 10.72], [-4.98, 4.99, 11.09], [-7.48, 2.33, 11.09], [-8.46, 3.79, 11.85], [-8.99, 1.13, 11.85], [-7.48, 5.26, 12.61], [-4.99, 2.6, 12.61], [-5.74, 4.5, 12.95], [-6.72, 1.84, 12.95], [-9.21, 2.76, 14.38], [-8.23, 0.1, 14.38], [-7.48, 2.0, 14.71], [-4.99, 4.66, 14.71], [-5.97, 0.81, 15.48], [-6.5, 3.47, 15.48], [-4.99, 2.28, 16.24], [-7.48, 4.94, 16.24], [-8.23, 1.52, 16.58], [-9.21, 4.18, 16.58], [-6.72, 5.1, 18.01], [-5.74, 2.44, 18.01], [-4.99, 4.33, 18.34], [-7.48, 1.67, 18.34], [-8.45, 3.14, 19.09], [-8.98, 0.49, 19.1], [-7.51, 4.61, 19.86], [-4.98, 1.94, 19.86], [-5.77, 3.83, 20.15], [-6.7, 1.18, 20.23], [-9.18, 2.1, 21.64], [-8.21, 4.74, 21.62], [-7.46, 1.34, 21.99], [-5.05, 3.98, 21.86], [-5.9, 0.09, 22.72], [-6.41, 2.82, 22.75], [-4.94, 1.56, 23.49], [-7.46, 4.3, 23.47], [-8.12, 0.83, 23.81], [-9.11, 3.48, 23.9], [-4.25, 3.52, 7.13], [-3.22, 0.87, 7.13], [-2.67, 2.64, 7.56], [-14.78, 5.3, 7.56], [-0.96, 1.43, 8.12], [-1.53, 4.09, 8.12], [-0.04, 2.93, 8.93], [-2.45, 0.27, 8.93], [-3.27, 2.19, 9.36], [-4.2, 4.85, 9.36], [-1.72, 0.43, 10.72], [-0.77, 3.09, 10.72], [-14.95, 4.99, 11.09], [-2.49, 2.33, 11.09], [-3.47, 3.79, 11.85], [-4.01, 1.13, 11.85], [-2.49, 5.26, 12.61], [-0.0, 2.6, 12.61], [-0.76, 4.5, 12.95], [-1.74, 1.84, 12.95], [-4.23, 2.76, 14.38], [-3.25, 0.1, 14.38], [-2.49, 2.0, 14.71], [-0.0, 4.66, 14.71], [-0.98, 0.81, 15.48], [-1.51, 3.47, 15.48], [-0.0, 2.28, 16.24], [-2.49, 4.94, 16.24], [-3.25, 1.52, 16.58], [-4.23, 4.18, 16.58], [-1.74, 5.1, 18.01], [-0.76, 2.44, 18.01], [-0.0, 4.33, 18.34], [-2.49, 1.67, 18.34], [-3.48, 3.14, 19.12], [-4.01, 0.47, 19.12], [-2.49, 4.61, 19.88], [-14.95, 1.96, 19.87], [-0.77, 3.87, 20.23], [-1.76, 1.19, 20.21], [-4.21, 2.13, 21.68], [-3.31, 4.74, 21.66], [-2.45, 1.38, 22.0], [-14.95, 4.09, 21.99], [-1.0, 0.25, 22.73], [-1.58, 2.86, 22.77], [-14.9, 1.76, 23.47], [-2.56, 4.33, 23.46], [-3.24, 0.8, 23.89], [-4.12, 3.38, 24.32], [-14.22, 3.52, 7.13], [-13.19, 0.87, 7.13], [-12.64, 2.64, 7.56], [-9.79, 5.3, 7.56], [-10.93, 1.43, 8.12], [-11.5, 4.09, 8.12], [-10.01, 2.93, 8.93], [-12.42, 0.27, 8.93], [-13.24, 2.19, 9.36], [-14.17, 4.85, 9.36], [-11.7, 0.43, 10.72], [-10.74, 3.09, 10.72], [-9.97, 4.99, 11.09], [-12.47, 2.33, 11.09], [-13.44, 3.79, 11.85], [-13.98, 1.13, 11.85], [-12.46, 5.26, 12.61], [-9.97, 2.6, 12.61], [-10.73, 4.5, 12.95], [-11.71, 1.84, 12.95], [-14.2, 2.76, 14.38], [-13.22, 0.1, 14.38], [-12.46, 2.0, 14.71], [-9.97, 4.66, 14.71], [-10.95, 0.81, 15.48], [-11.48, 3.47, 15.48], [-9.97, 2.28, 16.24], [-12.46, 4.94, 16.24], [-13.22, 1.52, 16.58], [-14.2, 4.18, 16.58], [-11.71, 5.1, 18.01], [-10.73, 2.44, 18.01], [-9.97, 4.33, 18.34], [-12.46, 1.67, 18.34], [-13.45, 3.16, 19.09], [-13.98, 0.49, 19.09], [-12.45, 4.61, 19.87], [-9.97, 1.96, 19.88], [-10.71, 3.85, 20.21], [-11.7, 1.2, 20.2], [-14.2, 2.13, 21.59], [-13.21, 4.8, 21.6], [-12.45, 1.36, 21.98], [-9.96, 3.97, 22.01], [-10.93, 0.14, 22.71], [-11.44, 2.8, 22.75], [-9.91, 1.55, 23.5], [-12.53, 4.28, 23.46], [-13.22, 0.94, 23.8], [-14.26, 3.59, 23.75], [-11.62, 2.48, 46.62], [-8.97, 5.05, 46.63], [-1.44, 2.15, 46.57], [-4.17, 0.08, 46.57], [-14.37, 0.13, 46.39], [-6.21, 2.08, 46.39], [-10.29, 1.11, 45.71], [-12.79, 3.76, 45.58], [-7.8, 3.77, 45.58], [-2.81, 3.77, 45.31], [-0.46, 1.22, 45.45], [-5.16, 1.0, 45.45], [-14.18, 2.28, 44.65], [-6.39, 5.24, 44.66], [-1.37, 5.27, 44.54], [-4.25, 2.26, 44.54], [-11.42, 5.05, 44.43], [-9.16, 2.49, 44.42], [-1.66, 2.52, 43.95], [-3.95, 5.01, 43.95], [-11.82, 2.33, 43.76], [-8.76, 5.21, 43.76], [-13.77, 4.98, 43.63], [-6.8, 2.54, 43.63], [-12.64, 0.91, 42.98], [-7.94, 1.3, 42.97], [-10.29, 3.77, 42.87], [-0.28, 3.54, 42.6], [-5.34, 3.99, 42.61], [-2.81, 1.11, 42.59], [-13.81, 1.73, 41.91], [-6.77, 0.48, 41.91], [-11.47, 0.25, 41.81], [-9.11, 1.97, 41.8], [-1.43, 5.03, 41.57], [-4.19, 2.5, 41.57], [-4.19, 5.17, 41.13], [-1.43, 2.36, 41.13], [-9.09, 4.6, 40.97], [-11.49, 2.94, 40.96], [-6.77, 3.13, 40.79], [-13.81, 4.39, 40.79], [-2.81, 3.77, 40.14], [-5.36, 1.32, 40.06], [-0.27, 0.89, 40.06], [-10.29, 1.11, 39.85], [-7.98, 3.94, 39.74], [-12.6, 3.59, 39.73], [-6.78, 5.11, 39.02], [-13.8, 2.41, 39.02], [-8.75, 2.55, 38.89], [-11.84, 4.99, 38.89], [-3.92, 2.4, 38.71], [-1.7, 5.14, 38.71], [-9.18, 5.14, 38.4], [-11.4, 2.4, 38.4], [-4.35, 4.99, 38.22], [-1.27, 2.55, 38.22], [-6.32, 2.41, 38.09], [-14.26, 5.11, 38.09], [-5.12, 3.59, 37.38], [-0.5, 3.94, 37.37], [-2.81, 1.11, 37.26], [-7.74, 0.9, 37.05], [-12.83, 1.31, 37.05], [-10.29, 3.77, 36.96], [-6.33, 4.39, 36.32], [-14.25, 3.14, 36.32], [-4.0, 2.94, 36.15], [-1.62, 4.6, 36.14], [-8.91, 2.36, 35.98], [-11.67, 5.17, 35.98], [-11.67, 2.51, 35.56], [-8.91, 5.02, 35.56], [-1.62, 1.94, 35.39], [-4.01, 0.28, 35.39], [-14.25, 0.47, 35.22], [-6.33, 1.73, 35.22], [-10.29, 1.11, 34.57], [-12.83, 3.98, 34.49], [-7.74, 3.55, 34.49], [-2.81, 3.77, 34.28], [-0.5, 1.28, 34.16], [-5.12, 0.93, 34.16], [-14.26, 2.45, 33.45], [-6.32, 5.07, 33.45], [-1.27, 5.21, 33.32], [-4.36, 2.33, 33.32], [-11.4, 5.06, 33.14], [-9.18, 2.48, 33.14], [-1.71, 2.48, 32.83], [-3.92, 5.06, 32.83], [-11.83, 2.33, 32.65], [-8.75, 5.21, 32.64], [-13.79, 5.07, 32.52], [-6.79, 2.45, 32.52], [-12.6, 0.93, 31.81], [-7.98, 1.28, 31.8], [-10.29, 3.77, 31.69], [-0.27, 3.56, 31.48], [-5.35, 3.97, 31.48], [-2.81, 1.11, 31.39], [-13.81, 1.73, 30.75], [-6.77, 0.48, 30.75], [-11.48, 0.28, 30.58], [-9.1, 1.94, 30.57], [-1.47, 4.99, 30.41], [-4.16, 2.54, 30.39], [-4.2, 5.19, 29.89], [-1.44, 2.33, 30.07], [-9.08, 4.55, 29.72], [-11.55, 2.93, 29.82], [-6.79, 3.17, 29.73], [-13.91, 4.29, 29.5], [-2.78, 3.74, 28.99], [-5.38, 1.42, 28.94], [-0.27, 0.9, 28.96], [-10.24, 1.06, 28.73], [-7.88, 3.94, 28.51], [-12.62, 3.5, 28.51], [-6.78, 5.29, 27.97], [-13.8, 2.23, 27.74], [-8.8, 2.52, 27.71], [-11.8, 4.98, 27.82], [-4.01, 2.33, 27.33], [-1.53, 5.04, 27.56], [-9.06, 5.07, 27.19], [-11.43, 2.38, 27.36], [-4.24, 4.79, 26.67], [-1.44, 2.52, 27.48], [-6.48, 2.76, 27.23], [-14.11, 4.58, 26.66], [-5.18, 3.43, 26.0], [-0.54, 3.56, 26.28], [-2.63, 1.0, 26.12], [-7.65, 1.08, 26.05], [-12.53, 0.98, 25.93], [-10.16, 3.61, 25.93], [-6.62, 4.34, 25.26], [-0.47, 1.91, 25.35], [-5.59, 1.64, 25.24], [-1.69, 4.36, 25.17], [-10.32, 1.43, 25.3], [-11.97, 4.29, 25.2]], "relaxed_positions_A": [[-9.24, 3.52, 7.13], [-8.21, 0.87, 7.13], [-7.65, 2.64, 7.56], [-4.81, 5.3, 7.56], [-5.94, 1.43, 8.12], [-6.52, 4.09, 8.12], [-5.03, 2.93, 8.93], [-7.43, 0.27, 8.93], [-8.26, 2.19, 9.36], [-9.19, 4.85, 9.36], [-6.71, 0.43, 10.72], [-5.75, 3.09, 10.72], [-4.98, 4.99, 11.09], [-7.48, 2.33, 11.09], [-8.46, 3.79, 11.85], [-8.99, 1.13, 11.85], [-7.48, 5.26, 12.61], [-4.99, 2.6, 12.61], [-5.74, 4.5, 12.95], [-6.72, 1.84, 12.95], [-9.21, 2.76, 14.38], [-8.23, 0.1, 14.38], [-7.48, 2.0, 14.71], [-4.99, 4.66, 14.71], [-5.97, 0.81, 15.48], [-6.5, 3.47, 15.48], [-4.99, 2.28, 16.24], [-7.48, 4.94, 16.24], [-8.23, 1.52, 16.58], [-9.21, 4.18, 16.58], [-6.72, 5.1, 18.01], [-5.74, 2.44, 18.01], [-4.99, 4.33, 18.34], [-7.48, 1.67, 18.34], [-8.45, 3.13, 19.1], [-8.98, 0.49, 19.11], [-7.51, 4.61, 19.85], [-4.98, 1.94, 19.86], [-5.77, 3.83, 20.15], [-6.7, 1.18, 20.23], [-9.18, 2.1, 21.63], [-8.21, 4.74, 21.62], [-7.46, 1.34, 21.99], [-5.04, 3.99, 21.85], [-5.9, 0.09, 22.72], [-6.41, 2.81, 22.74], [-4.94, 1.56, 23.49], [-7.46, 4.3, 23.48], [-8.12, 0.83, 23.81], [-9.1, 3.48, 23.91], [-4.25, 3.52, 7.13], [-3.22, 0.87, 7.13], [-2.67, 2.64, 7.56], [-14.78, 5.3, 7.56], [-0.96, 1.43, 8.12], [-1.53, 4.09, 8.12], [-0.04, 2.93, 8.93], [-2.45, 0.27, 8.93], [-3.27, 2.19, 9.36], [-4.2, 4.85, 9.36], [-1.72, 0.43, 10.72], [-0.77, 3.09, 10.72], [-14.95, 4.99, 11.09], [-2.49, 2.33, 11.09], [-3.47, 3.79, 11.85], [-4.01, 1.13, 11.85], [-2.49, 5.26, 12.61], [0.0, 2.6, 12.61], [-0.76, 4.5, 12.95], [-1.74, 1.84, 12.95], [-4.23, 2.76, 14.38], [-3.25, 0.1, 14.38], [-2.49, 2.0, 14.71], [0.0, 4.66, 14.71], [-0.98, 0.81, 15.48], [-1.51, 3.47, 15.48], [0.0, 2.28, 16.24], [-2.49, 4.94, 16.24], [-3.25, 1.52, 16.58], [-4.23, 4.18, 16.58], [-1.74, 5.1, 18.01], [-0.76, 2.44, 18.01], [0.0, 4.33, 18.34], [-2.49, 1.67, 18.34], [-3.48, 3.14, 19.12], [-4.01, 0.47, 19.12], [-2.48, 4.62, 19.88], [-14.95, 1.96, 19.87], [-0.77, 3.87, 20.23], [-1.75, 1.19, 20.21], [-4.21, 2.13, 21.68], [-3.3, 4.74, 21.65], [-2.45, 1.38, 22.0], [-14.95, 4.09, 21.99], [-0.99, 0.25, 22.74], [-1.57, 2.86, 22.76], [-14.9, 1.76, 23.47], [-2.56, 4.33, 23.45], [-3.24, 0.8, 23.88], [-4.12, 3.38, 24.31], [-14.22, 3.52, 7.13], [-13.19, 0.87, 7.13], [-12.64, 2.64, 7.56], [-9.79, 5.3, 7.56], [-10.93, 1.43, 8.12], [-11.5, 4.09, 8.12], [-10.01, 2.93, 8.93], [-12.42, 0.27, 8.93], [-13.24, 2.19, 9.36], [-14.17, 4.85, 9.36], [-11.7, 0.43, 10.72], [-10.74, 3.09, 10.72], [-9.97, 4.99, 11.09], [-12.47, 2.33, 11.09], [-13.44, 3.79, 11.85], [-13.98, 1.13, 11.85], [-12.46, 5.26, 12.61], [-9.97, 2.6, 12.61], [-10.73, 4.5, 12.95], [-11.71, 1.84, 12.95], [-14.2, 2.76, 14.38], [-13.22, 0.1, 14.38], [-12.46, 2.0, 14.71], [-9.97, 4.66, 14.71], [-10.95, 0.81, 15.48], [-11.48, 3.47, 15.48], [-9.97, 2.28, 16.24], [-12.46, 4.94, 16.24], [-13.22, 1.52, 16.58], [-14.2, 4.18, 16.58], [-11.71, 5.1, 18.01], [-10.73, 2.44, 18.01], [-9.97, 4.33, 18.34], [-12.46, 1.67, 18.34], [-13.44, 3.15, 19.09], [-13.98, 0.49, 19.09], [-12.45, 4.61, 19.86], [-9.97, 1.96, 19.88], [-10.71, 3.85, 20.21], [-11.7, 1.2, 20.2], [-14.19, 2.13, 21.59], [-13.21, 4.79, 21.6], [-12.45, 1.35, 21.98], [-9.96, 3.97, 22.01], [-10.92, 0.13, 22.71], [-11.44, 2.8, 22.74], [-9.91, 1.56, 23.5], [-12.52, 4.28, 23.46], [-13.22, 0.93, 23.8], [-14.26, 3.59, 23.75], [-11.61, 2.48, 46.61], [-8.96, 5.06, 46.62], [-1.43, 2.15, 46.56], [-4.17, 0.08, 46.57], [-14.37, 0.14, 46.38], [-6.21, 2.08, 46.38], [-10.29, 1.11, 45.7], [-12.78, 3.77, 45.57], [-7.79, 3.78, 45.57], [-2.8, 3.77, 45.31], [-0.45, 1.22, 45.44], [-5.16, 1.0, 45.44], [-14.17, 2.29, 44.64], [-6.38, 5.24, 44.65], [-1.36, 5.27, 44.53], [-4.24, 2.27, 44.53], [-11.42, 5.05, 44.42], [-9.15, 2.5, 44.42], [-1.66, 2.53, 43.94], [-3.95, 5.01, 43.94], [-11.81, 2.33, 43.75], [-8.75, 5.21, 43.75], [-13.77, 4.99, 43.62], [-6.8, 2.55, 43.62], [-12.64, 0.92, 42.97], [-7.94, 1.31, 42.96], [-10.29, 3.77, 42.86], [-0.27, 3.54, 42.6], [-5.34, 4.0, 42.6], [-2.81, 1.11, 42.58], [-13.81, 1.73, 41.9], [-6.77, 0.49, 41.9], [-11.47, 0.26, 41.8], [-9.11, 1.97, 41.79], [-1.43, 5.03, 41.56], [-4.19, 2.51, 41.56], [-4.18, 5.17, 41.12], [-1.43, 2.37, 41.12], [-9.09, 4.6, 40.96], [-11.48, 2.95, 40.95], [-6.77, 3.14, 40.78], [-13.8, 4.39, 40.78], [-2.81, 3.77, 40.13], [-5.35, 1.32, 40.05], [-0.26, 0.9, 40.05], [-10.29, 1.11, 39.84], [-7.98, 3.95, 39.73], [-12.6, 3.6, 39.72], [-6.78, 5.12, 39.01], [-13.79, 2.41, 39.01], [-8.74, 2.55, 38.88], [-11.83, 5.0, 38.88], [-3.92, 2.4, 38.7], [-1.7, 5.14, 38.7], [-9.18, 5.14, 38.39], [-11.39, 2.4, 38.39], [-4.35, 4.99, 38.21], [-1.27, 2.55, 38.21], [-6.31, 2.41, 38.08], [-14.26, 5.12, 38.08], [-5.12, 3.59, 37.37], [-0.5, 3.94, 37.36], [-2.81, 1.11, 37.25], [-7.74, 0.9, 37.04], [-12.83, 1.32, 37.04], [-10.28, 3.77, 36.96], [-6.33, 4.39, 36.31], [-14.25, 3.14, 36.31], [-4.0, 2.94, 36.14], [-1.61, 4.6, 36.14], [-8.91, 2.37, 35.97], [-11.66, 5.17, 35.97], [-11.66, 2.51, 35.55], [-8.91, 5.03, 35.55], [-1.61, 1.94, 35.39], [-4.0, 0.29, 35.38], [-14.25, 0.48, 35.21], [-6.33, 1.74, 35.21], [-10.28, 1.11, 34.56], [-12.83, 3.98, 34.48], [-7.74, 3.56, 34.48], [-2.81, 3.77, 34.27], [-0.5, 1.29, 34.16], [-5.12, 0.94, 34.15], [-14.26, 2.46, 33.44], [-6.31, 5.07, 33.44], [-1.27, 5.21, 33.31], [-4.35, 2.34, 33.31], [-11.39, 5.06, 33.13], [-9.18, 2.48, 33.13], [-1.7, 2.48, 32.82], [-3.91, 5.06, 32.82], [-11.83, 2.33, 32.64], [-8.75, 5.21, 32.63], [-13.79, 5.07, 32.51], [-6.78, 2.46, 32.51], [-12.6, 0.93, 31.8], [-7.98, 1.28, 31.79], [-10.29, 3.77, 31.68], [-0.26, 3.56, 31.47], [-5.35, 3.98, 31.47], [-2.8, 1.11, 31.38], [-13.8, 1.73, 30.74], [-6.77, 0.48, 30.74], [-11.48, 0.28, 30.57], [-9.09, 1.94, 30.56], [-1.47, 5.0, 30.4], [-4.16, 2.55, 30.38], [-4.2, 5.2, 29.89], [-1.44, 2.33, 30.06], [-9.07, 4.54, 29.72], [-11.55, 2.93, 29.82], [-6.78, 3.18, 29.73], [-13.91, 4.29, 29.49], [-2.77, 3.75, 28.98], [-5.38, 1.43, 28.93], [-0.27, 0.9, 28.94], [-10.22, 1.06, 28.72], [-7.87, 3.94, 28.5], [-12.61, 3.49, 28.5], [-6.77, 5.29, 27.96], [-13.79, 2.22, 27.73], [-8.8, 2.53, 27.7], [-11.79, 4.97, 27.82], [-4.0, 2.35, 27.32], [-1.54, 5.07, 27.55], [-9.05, 5.07, 27.19], [-11.42, 2.38, 27.36], [-4.26, 4.81, 26.65], [-1.43, 2.54, 27.48], [-6.48, 2.76, 27.23], [-14.13, 4.61, 26.66], [-5.17, 3.42, 25.99], [-0.54, 3.56, 26.27], [-2.64, 1.01, 26.1], [-7.65, 1.08, 26.04], [-12.53, 0.97, 25.92], [-10.17, 3.61, 25.93], [-6.63, 4.34, 25.27], [-0.48, 1.9, 25.34], [-5.6, 1.64, 25.23], [-1.7, 4.36, 25.17], [-10.33, 1.43, 25.3], [-11.98, 4.28, 25.2]], "largest_force_eV_per_A": 0.069}, "notes_on_the_results": {"warnings": ["The joined cell has rearranged, moving an atom of O in Y₂MoO₆ by 2.1 Å, and another search could end elsewhere."]}, "run_times": ["structure search with the learned potential PET-MAD and D3 (294 atoms): 1,112 s on 16 vCPUs (AMD EPYC).", "r²SCAN+rVV10 potentials and edges of a bulk crystal in our DFT code, 2 runs (10 to 36 atoms): 5 to 29 s each on 16 vCPUs (AMD EPYC, Intel Xeon).", "HSE06 band edges of a bulk crystal in our DFT code (10 atoms): 7 s on 16 vCPUs (AMD EPYC).", "HSE06 band edges of a bulk crystal in our DFT code (36 atoms): 14 s on 60 vCPUs (AMD EPYC).", "r²SCAN+rVV10 relaxation of a slab in our DFT code, 5 runs (144 to 294 atoms): 128 to 606 s each on 16 vCPUs (AMD EPYC, Intel Xeon).", "r²SCAN+rVV10 single point of a slab in our DFT code, 5 runs (144 to 294 atoms): 69 to 917 s each on 16 vCPUs (AMD EPYC, Intel Xeon)."]}